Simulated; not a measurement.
{"title": "Ordered monolayers of R–SH (R = benzyl) on bare Au(111)", "method": "Plane-wave PAW DFT in VASP 6.6.1, at 0 K with no vibrations. rev-vdW-DF2 relaxed the structures, and r²SCAN+rVV10, optB88-vdW and BEEF-vdW are single points on those. The three vdW-DFs use VASP's recommended PAW datasets at 500 eV, and r²SCAN+rVV10 harder ones at 600 eV. The single points have real-space projectors, a dipole correction and on a metal a finer mesh of k-points than the relaxations. Smearing is Gaussian, of 0.15 eV on a metal and otherwise 0.03, and energies are extrapolated to none. At each density, rigid molecules with extended chains were packed from random starts, the learned potential PET-MAD-S with D3 relaxed and varied the best of those, and DFT relaxed the lowest few. The free molecule is the lowest of up to four conformers, with its chain extended.", "known_errors": "This kind of calculation missed our marks against measured monolayers, each of which was compared at its measured density, or else at the one with the lowest energy per molecule. For 33 layers the change of work function was off by 0.5 to 0.6 eV (69 to 87%, by the functional), mostly too negative, which is about as poor as guessing one value. Only 8 of those were measured from a clean face, and there rev-vdW-DF2 was off by 0.4 eV (56%). The tilts of 22 were off by 23° (109%), mostly too large. The thicknesses of 13 were off by 18%, and the densities of 18 by 19%, both mostly too small. The energies are unchecked. A second, harder search of 55 random layers found a packing over 0.1 eV lower for 3 of them, by up to 0.3 eV (16%). It moved their changes of work function, which depend strongly on the packing, by about 0.14 eV (12%) on average, and by up to 1.6 eV. Finer k-points moved 16 layers' energies by at most 0.02 eV (0.3% on average). The layer is a perfect crystal with at most three molecules in its cell, on a flat face. So small a cell can space the heads unevenly, which overstates a layer's crowding. A real layer has disordered chains, domains and pinholes, and may rebuild the face, as thiolates do on Cu, Ag and Au by binding adatoms. The search started from the stated form of the head, with acidic protons free to move, so another form may be lower. No barrier to forming the layer, or to its falling apart, was calculated. The energies leave out the entropy that a gas loses on binding, and any solvent, so they don't by themselves say which density forms. ", "face": {"name": "bare Au(111)", "made": "The slab was cut from the bulk crystal, with 4 atomic layers. The lowest 2 are held at the bulk's places. It keeps the lattice constants of r²SCAN+rVV10, and was relaxed again in each layer's own cell.", "caveat": "The slab lacks the real face's herringbone reconstruction."}, "molecule": {"formula": "C₇H₈S", "smiles": "SCc1ccccc1", "R": "benzyl"}, "equation": "R–SH → RS* + ½ H₂", "notation": "* marks what is on the face, and a negative energy is downhill from the clean face and the gas. A tilt is from the face's normal, and the thickness runs from the clean face's highest atom to each molecule's highest, both other than H, and is averaged over the cell's molecules. The change of work function is that of the vacuum level over the face, against that under the slab.", "layers": [{"molecules_per_nm²": 4.58, "area_per_molecule_Å²": 21.8, "molecules_in_the_cell": 2, "k_points": "5×8", "energy_of_the_equation_per_molecule_eV": {"rev-vdW-DF2": -1.01, "r²SCAN+rVV10": -1.1, "optB88-vdW": -1.13, "BEEF-vdW": -0.46}, "energy_per_area_in_rev-vdW-DF2_eV_per_nm²": -4.6, "change_of_work_function_eV": {"rev-vdW-DF2": -1.46, "r²SCAN+rVV10": -1.35, "optB88-vdW": -1.43, "BEEF-vdW": -1.24}, "work_function_of_the_clean_slab_eV": {"rev-vdW-DF2": 5.48, "r²SCAN+rVV10": 5.29, "optB88-vdW": 5.5, "BEEF-vdW": 5.38}, "tilt_of_each_tail_degrees": [15, 16], "thickness_Å": 7.2, "each_molecule's_bonds_to_the_face_Å": ["S–Au 2.48, S–Au 2.50", "S–Au 2.48, S–Au 2.49"], "packings_relaxed_with_the_potential": 80, "DFT's_other_packings_above_it_eV_per_molecule": [0.04, 0.11]}, {"molecules_per_nm²": 3.92, "area_per_molecule_Å²": 25.5, "molecules_in_the_cell": 2, "k_points": "4×9", "energy_of_the_equation_per_molecule_eV": {"rev-vdW-DF2": -0.94, "r²SCAN+rVV10": -1.04, "optB88-vdW": -1.04, "BEEF-vdW": -0.35}, "energy_per_area_in_rev-vdW-DF2_eV_per_nm²": -3.7, "change_of_work_function_eV": {"rev-vdW-DF2": -1.27, "r²SCAN+rVV10": -1.17, "optB88-vdW": -1.23, "BEEF-vdW": -1.06}, "work_function_of_the_clean_slab_eV": {"rev-vdW-DF2": 5.49, "r²SCAN+rVV10": 5.3, "optB88-vdW": 5.51, "BEEF-vdW": 5.39}, "tilt_of_each_tail_degrees": [51, 19], "thickness_Å": 6.4, "each_molecule's_bonds_to_the_face_Å": ["S–Au 2.46, S–Au 2.47", "S–Au 2.49, S–Au 2.51"], "packings_relaxed_with_the_potential": 76, "DFT's_other_packings_above_it_eV_per_molecule": [0.02, 0.15]}, {"molecules_per_nm²": 3.43, "area_per_molecule_Å²": 29.1, "molecules_in_the_cell": 1, "k_points": "7×8", "energy_of_the_equation_per_molecule_eV": {"rev-vdW-DF2": -0.96, "r²SCAN+rVV10": -1.06, "optB88-vdW": -1.05, "BEEF-vdW": -0.4}, "energy_per_area_in_rev-vdW-DF2_eV_per_nm²": -3.3, "change_of_work_function_eV": {"rev-vdW-DF2": -1.28, "r²SCAN+rVV10": -1.19, "optB88-vdW": -1.25, "BEEF-vdW": -1.08}, "work_function_of_the_clean_slab_eV": {"rev-vdW-DF2": 5.46, "r²SCAN+rVV10": 5.26, "optB88-vdW": 5.47, "BEEF-vdW": 5.35}, "tilt_of_each_tail_degrees": [50], "thickness_Å": 6.1, "each_molecule's_bonds_to_the_face_Å": ["S–Au 2.46, S–Au 2.46"], "packings_relaxed_with_the_potential": 62, "DFT's_other_packings_above_it_eV_per_molecule": [0.02, 0.04]}], "between_the_densities": {"molecules_per_nm²_with_the_lowest_energy_per_molecule": {"rev-vdW-DF2": 4.58, "r²SCAN+rVV10": 4.58, "optB88-vdW": 4.58, "BEEF-vdW": 4.58}, "one_density_is_within_0.05_eV_of_the_lowest_in_every_method": true, "energy_of_each_added_molecule_eV": {"from 3.43 to 3.92 per nm²": {"rev-vdW-DF2": -0.8, "r²SCAN+rVV10": -0.9, "optB88-vdW": -1.0, "BEEF-vdW": 0.0}, "from 3.92 to 4.58 per nm²": {"rev-vdW-DF2": -1.5, "r²SCAN+rVV10": -1.5, "optB88-vdW": -1.6, "BEEF-vdW": -1.1}}, "note": "An added molecule's energy is a small difference between two layers, which magnifies their errors several times."}, "structure_of_one_layer": {"molecules_per_nm²": 4.58, "cell_Å": [[-4.349, 7.533, 0.0], [-4.349, -2.511, 0.0], [0.0, 0.0, 36.0]], "atoms_Å": ["Au -1.45 -0.84 1.00 held", "Au -4.35 5.86 3.37 held", "Au -2.93 5.02 5.70", "Au -5.84 1.65 7.98", "Au -4.35 4.18 1.00 held", "Au -2.90 3.35 3.37 held", "Au -1.45 2.46 5.74", "Au -4.34 -0.86 8.25", "Au -7.25 4.18 1.00 held", "Au -5.80 3.35 3.37 held", "Au -4.35 2.53 5.71", "Au -2.97 1.65 8.15", "Au -2.90 1.67 1.00 held", "Au -1.45 0.84 3.37 held", "Au -0.01 0.01 5.74", "Au -7.29 4.10 8.07", "Au -5.80 1.67 1.00 held", "Au -4.35 0.84 3.37 held", "Au -2.93 -0.01 5.86", "Au -1.48 -0.92 8.31", "Au -4.35 -0.84 1.00 held", "Au -2.90 -1.67 3.37 held", "Au -5.77 5.06 5.84", "Au -4.46 4.17 8.31", "S -5.20 7.99 10.27", "C -3.80 7.18 11.21", "C -4.03 7.46 12.66", "C -3.69 8.71 13.20", "C -3.93 8.99 14.55", "C -4.51 8.02 15.37", "C -4.85 6.77 14.84", "C -4.62 6.50 13.49", "H -2.85 7.63 10.84", "H -3.81 6.10 10.98", "H -3.21 9.46 12.57", "H -3.66 9.97 14.95", "H -4.71 8.23 16.42", "H -5.31 6.01 15.47", "H -4.89 5.52 13.08", "S -3.38 2.99 10.21", "C -4.54 1.94 11.21", "C -4.44 2.34 12.65", "C -5.58 2.76 13.34", "C -5.51 3.12 14.69", "C -4.29 3.09 15.35", "C -3.14 2.67 14.67", "C -3.21 2.30 13.33", "H -4.24 0.89 11.04", "H -5.57 2.07 10.83", "H -6.55 2.78 12.82", "H -6.42 3.44 15.20", "H -4.22 3.38 16.40", "H -2.17 2.65 15.19", "H -2.30 1.98 12.81"]}, "run_times": ["rev-vdW-DF2 relaxation of a molecule in VASP, with the learned potential PET-MAD-S choosing the steps, 2 runs (16 atoms): 227 to 473 s each on 32 vCPUs (AMD EPYC).", "single points of a molecule in VASP, in rev-vdW-DF2, optB88-vdW, BEEF-vdW (16 atoms): 255 s on 32 vCPUs (AMD EPYC).", "single points of a molecule in VASP, in r²SCAN+rVV10 (16 atoms): 181 s on 32 vCPUs (AMD EPYC).", "rev-vdW-DF2 relaxation of a molecule in VASP, with the learned potential PET-MAD-S choosing the steps (2 atoms): 160 s on 8 vCPUs (AMD EPYC).", "single points of a molecule in VASP, in rev-vdW-DF2, optB88-vdW, BEEF-vdW (2 atoms): 206 s on 8 vCPUs (AMD EPYC).", "single points of a molecule in VASP, in r²SCAN+rVV10 (2 atoms): 183 s on 8 vCPUs (AMD EPYC).", "search over packings with the learned potential PET-MAD-S and D3, 2 runs (54 to 58 atoms): 338 to 424 s each on 32 vCPUs (AMD EPYC).", "rev-vdW-DF2 relaxation in VASP, with the learned potential PET-MAD-S choosing the steps, 6 runs (54 to 58 atoms): 1,435 to 5,501 s each on 32 vCPUs (AMD EPYC, Intel Xeon).", "rev-vdW-DF2 relaxation in VASP, with the learned potential PET-MAD-S choosing the steps, 12 runs (16 to 31 atoms): 557 to 8,561 s each on 16 vCPUs (AMD EPYC).", "single points in VASP, in rev-vdW-DF2, optB88-vdW, BEEF-vdW, 4 runs (54 to 58 atoms): 1,317 to 2,105 s each on 32 vCPUs (AMD EPYC, Intel Xeon).", "single points in VASP, in rev-vdW-DF2, optB88-vdW, BEEF-vdW, 8 runs (16 to 31 atoms): 1,327 to 2,278 s each on 16 vCPUs (AMD EPYC).", "single points in VASP, in r²SCAN+rVV10, 6 runs (16 to 58 atoms): 1,209 to 9,969 s each on 32 vCPUs (AMD EPYC, Intel Xeon).", "single points in VASP, in rev-vdW-DF2, with spin, 2 runs (54 to 58 atoms): 331 to 658 s each on 32 vCPUs (AMD EPYC, Intel Xeon).", "search over packings with the learned potential PET-MAD-S and D3 (31 atoms): 163 s on 16 vCPUs (AMD EPYC).", "single points in VASP, in rev-vdW-DF2, with spin (31 atoms): 554 s on 16 vCPUs (AMD EPYC)."]}